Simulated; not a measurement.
{"reaction": "ZrF4 + AlCl3 → ZrClF3 + AlCl2F", "what": "Exchange of ligands in the gas: F on Zr changes places with Cl on the Al of AlCl3.", "about": "One reaction of two uncharged molecules in the gas. The first is a precursor for atomic layer or chemical vapour deposition, a fragment of one or the product of its earlier exchanges, and the other a co-reactant, etchant, by-product or radical that it may meet. Such reactions run where doses overlap, and are only analogues of those on a surface. The reaction was listed by rule, so the same pair may react faster in another way, and its molecules may never have been made. Each is taken as a monomer, though some, such as BH3 and many of Al's, dimerise. Formulas show which atoms are joined, and no multiple bonds.", "method": {"program": "PySCF 2.15.1, in Gaussian basis sets with density fitting. Elements beyond Kr have scalar-relativistic core potentials, and lighter ones no relativity.", "search": "The learned potential OrbMol-v2 searched each molecule's shapes, conformers and spins. It sought the path from random guesses with the bonds half made, and by drawing the free molecules together, and followed each saddle down on both sides. Isomers of one complex are taken to interconvert freely.", "structures": "The lowest few forms of each molecule and the lowest path's saddles were relaxed in ωB97X-D3(BJ), in def2-TZVP with def2-SVP on C and H. So were that path's intermediates, and the reactants' complex and the deepest one where the potential binds them by over 34 kJ/mol, in one whole spin. That functional also gave the harmonic vibrations (by finite differences), the dipoles, the Mayer bond orders and the Hirshfeld charges, whose free atoms are spherical, spin-restricted Hartree–Fock ones.", "energies": "Single points on those structures in def2-TZVPD, with no counterpoise correction. ωB97M-V is the main method, and each molecule has the spin that is lowest in it. Open shells are unrestricted, and so is a singlet saddle, pair's complex or molecule with a partly filled d shell, where ωB97X-D3(BJ) finds that lower. Those states were tested for stability only in that functional, from which the others start. The d⁰ molecules of Cr, Ru and Os were tested too, unless a doubt says otherwise, but are taken as open shells only where all four functionals prefer that by 8 kJ/mol or more, since exact exchange favours it. Other singlet molecules are restricted and untested. r²SCAN has no exact exchange, and usually puts barriers too low. Spin–orbit coupling is left out, but for the levels of free O, OH and halogen atoms, which are from separate first-order PBE0 runs in our DFT code.", "CCSD(T)": "On restricted Hartree–Fock orbitals with a frozen core, in def2-TZVPP, plus MP2's change on going to def2-QZVPP. It isn't extrapolated to a complete basis. Transition metals' outer s and p shells, and the d shells of Ga to Br and In to I, are correlated in these valence bases with no counterpoise correction, which overbinds their saddles and complexes (by up to 26 kJ/mol, or 39%, in a few tests in MP2).", "thermal_terms": "Ideal gases at 1 bar, of rigid rotors with unscaled harmonic vibrations, each in one conformer. The entropy of modes under about 100 cm⁻¹ is damped by Grimme's formula. All the methods share these terms.", "rates": "Transition-state theory from the free reactants over each saddle, with Eckart's tunnelling. That is in series with their meeting, as hard spheres 5 Å across, and with the products' parting, by detailed balance with such a meeting (or for a single product, with its falling apart at kT/h). They're forward rates, in the limit of high pressure, with any complex in a steady state. An error of 10 kJ/mol changes one eightfold at 300 °C. The shared entropies' error can be tenfold too, and isn't in the spread."}, "known_errors": ["Against measurements on small molecules, ωB97M-V missed three of our five marks. Its reaction enthalpies are off by 7 kJ/mol on average (8%) in 27 cases with no transition metal, which passed, and by 20 (24%) in 14 with one, which missed. Its 16 rates of abstraction are off threefold on average, which passed. Its 12 other rates are off twentyfold, and their changes between like cases by 106%, which missed. The worst are its only two of transition metals: Ti(NMe2)4 with NH3 is ten million times too slow, for no known reason, and Fe(CO)4 with H2, which changes spin, 20,000 times too fast. Its 20 activation energies are off by 7 kJ/mol (42%), which missed. In that order CCSD(T), which lacks that Ti case, is off by 6%, 16%, elevenfold, eightfold and 21%. Four more cases have no calculated rate. Nearly all the rates are of silanes and germanes, and none is of Mo, W, Ru, Rh or Ir, nor of an exchange between centres, a silylation, an addition to an oxo or a transfer of O.", "In 47 random cases with a rate, most of them small, a separate search from other random starts gave one over ten times higher in 1 (2%), by 300,000 times, and over ten times lower in 2.", "DFT refines only the potential's lowest saddle for a stage, unless that fails. "], "molecules": {"ZrF4": {"spin": "singlet", "reacting_bonds": ["Zr–F 1.90 Å, order 0.92"], "charges_e": ["Zr +1.06"], "dipole_D": 0.01, "symmetry_number": 12}, "AlCl3": {"spin": "singlet", "reacting_bonds": ["Al–Cl 2.07 Å, order 1.27"], "charges_e": ["Al +0.54"], "dipole_D": 0.0, "symmetry_number": 6}, "ZrClF3": {"spin": "singlet", "reacting_bonds": ["Zr–Cl 2.34 Å, order 1.04"], "charges_e": ["Zr +0.96"], "dipole_D": 0.17, "symmetry_number": 3}, "AlCl2F": {"spin": "singlet", "reacting_bonds": ["Al–F 1.64 Å, order 1.15"], "charges_e": ["Al +0.64"], "dipole_D": 0.42, "symmetry_number": 2}}, "reaction_enthalpy_at_298_K_kJ_mol": {"ωB97M-V": 0.1, "PW6B95-D3(BJ)": -2.0, "PBE0-D3(BJ)": 0.4, "r²SCAN-D4": -1.7, "CCSD(T)": -5.1, "range": "5.5 kJ/mol, of values near zero", "signs": "too near zero to tell"}, "of_which_zero_point_kJ_mol": 0.5, "reaction_entropy_at_298_K_J_mol_K": 20.3, "ωB97M-V_reaction_free_energy_at_1_bar_kJ_mol": {"100 °C": -7.4, "200 °C": -9.4, "300 °C": -11.3, "400 °C": -13.2}, "paths": [{"whole_spin": "singlet", "tries": 64, "path": "The lowest found. A lower one may exist.", "stages": [{"no_barrier": "On the potential the free reactants can fall together into an intermediate with both the old and the new bonds with no barrier. ωB97X-D3(BJ) single points at 23 places on that approach, from +0 to -158 kJ/mol over those molecules in their lowest spins, show none over 4 kJ/mol, though one between two of them wouldn't show, and that functional and basis tend to bind more than ωB97M-V does."}, {"no_barrier": "On the potential the free products can fall together into an intermediate with both the old and the new bonds with no barrier. ωB97X-D3(BJ) single points at 25 places on that approach, from +0 to -153 kJ/mol over those molecules in their lowest spins, show none over 4 kJ/mol, though one between two of them wouldn't show, and that functional and basis tend to bind more than ωB97M-V does."}], "lowest_complexes_found": [{"what": "the products' complex", "enthalpy_over_the_free_reactants_at_298_K_kJ_mol": {"ωB97M-V": -146.8, "PW6B95-D3(BJ)": -147.8, "PBE0-D3(BJ)": -139.8, "r²SCAN-D4": -151.6, "range": "11.8 kJ/mol, 8% of their mean size", "signs": "agree"}, "entropy_at_298_K_J_mol_K": -148.0, "parting": ["Zr–F 2.16 Å, order 0.35", "Al–Cl 4.39 Å, order 0.00"], "forming": ["Zr–Cl 2.31 Å, order 1.13", "Al–F 1.78 Å, order 0.68"], "other_bonds_between_the_two": ["F–Al 1.78 Å, order 0.67"], "charge_on_the_first_reactants_atoms_e": 0.03}, {"what": "an intermediate with both the old and the new bonds", "enthalpy_over_the_free_reactants_at_298_K_kJ_mol": {"ωB97M-V": -128.1, "PW6B95-D3(BJ)": -127.5, "PBE0-D3(BJ)": -123.6, "r²SCAN-D4": -130.3, "range": "6.7 kJ/mol, 5% of their mean size", "signs": "agree"}, "entropy_at_298_K_J_mol_K": -151.7, "parting": ["Zr–F 2.18 Å, order 0.33", "Al–Cl 2.25 Å, order 0.69"], "forming": ["Zr–Cl 2.57 Å, order 0.55", "Al–F 1.76 Å, order 0.70"], "charge_on_the_first_reactants_atoms_e": -0.01}]}], "rates": {"no_saddle": "The methods enter only by the reaction's free energy, so their agreement says nothing of the rate's error.", "°C": [100, 200, 300, 400], "log10_rate_constant_cm3_per_molecule_and_s": {"hard spheres": [-9.6, -9.6, -9.5, -9.5]}, "ωB97M-V_log10_chance_per_collision": [0.0, 0.0, 0.0, 0.0], "ωB97M-V_limited_at_300_°C_by": "the reactants' meeting, so this is only a ceiling, and the need to line up can make the real rate far lower"}, "doubts": ["Some of these results are doubtful; see the notes after them."], "notes_on_the_results": {"doubts": ["At 100 °C and 1 bar a complex's free energy in ωB97M-V is 83 kJ/mol under both the free reactants' and the products'. So once collisions have cooled it the pair can be held there, and the products may come far more slowly than this rate, which counts only free reactants."]}, "run_times": ["search over shapes, conformers and spins, with the learned potential OrbMol-v2, 4 runs (4 to 5 atoms): 13 to 18 s each on 4 vCPUs (AMD EPYC).", "ωB97X-D3(BJ) relaxations and vibrations, and single points in four functionals, in PySCF, 2 runs (5 atoms): 78 to 95 s each on 8 vCPUs (AMD EPYC).", "ωB97X-D3(BJ) relaxations and vibrations, and single points in four functionals, in PySCF, 2 runs (4 atoms): 68 to 91 s each on 4 vCPUs (AMD EPYC).", "search for a reaction's path, with the learned potential OrbMol-v2 (9 atoms): 183 s on 16 vCPUs (AMD EPYC).", "ωB97X-D3(BJ) single points along a path, in PySCF, 2 runs (9 atoms): 341 to 348 s each on 16 vCPUs (AMD EPYC).", "ωB97X-D3(BJ) relaxation of a complex, its vibrations, and single points in four functionals, in PySCF, 2 runs (9 atoms): 591 to 722 s each on 16 vCPUs (AMD EPYC).", "CCSD(T) in a triple-zeta basis, and MP2 in that and a quadruple-zeta one, in PySCF, 2 runs (5 atoms): 151 to 240 s each on 8 vCPUs (AMD EPYC, Intel Xeon).", "CCSD(T) in a triple-zeta basis, and MP2 in that and a quadruple-zeta one, in PySCF, 2 runs (4 atoms): 62 to 81 s each on 4 vCPUs (AMD EPYC)."]}